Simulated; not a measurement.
{"material": "I4₁/a HfGeO₄(001) on P-3m1 Pr₂O₂Se(0001)", "family": "junctions of semiconductors and insulators", "design": {"substrate": "Pr2O2Se", "film": "HfGeO4", "fit": 1}, "method": "One abrupt interface between two stoichiometric slabs in vacuum, at 0 K, with the film strained to the substrate. Indices are on the axes of each space group's standard setting. Each crystal was relaxed beforehand in r²SCAN+rVV10 in VASP. The learned potential PET-MAD ranked its faces and endings, and with D3 chose the arrangement, and but for magnetic metals and some other magnets set the film's thinning and inner displacements and each slab's far face, which DFT holds as they are. r²SCAN+rVV10 in our DFT code (PAW, 480 eV, dipole correction) relaxed up to 6 Å on each side of the interface, and the same atoms of each slab alone, for up to three pairs of endings. The values are those of the pair with the highest work of separation less the cost of its two cuts, which is the potential's less what the bare slabs gain in DFT. Band edges are those of the unstrained bulk crystals in HSE06, plus any spin–orbit shift from r²SCAN in VASP, lined up by the atoms' potentials in each slab's middle, and followed to the interface along any field there.", "check_against_measurements": {"summary": "The valence offsets were compared with published measurements on 103 pairs, whatever face was measured, and the conduction offsets on 40, many of them derived from measured gaps. They were 0.91 and 0.93 eV off (root mean square). Half of the valence offsets were within 0.38 eV, but 19 missed by over 1 eV, and the worst by 3.9 eV. Sorted afterwards, those with a face that is said to be made neutral by a partly filled plane, or with a warning of a field, did no better than predicting no change, and those with a gap of over 6 eV were about 1.2 eV off. The work and the dipole are unchecked. About a fifth of the library was added after this comparison: most of its magnets, ordered alloys and semimetals, every crystal of over 24 atoms, and those with Pr, Nd or a noble gas.", "properties": {"valence offset": {"bar": "missed, with a mean error in a change of 0.92 eV, against a bar of 0.35 and 1.76 for predicting no change", "least_change_taken_as_resolved": "0.95 eV"}, "conduction offset": {"bar": "missed, with a mean error in a change of 0.70 eV, against a bar of 0.35 and 1.42 for predicting no change", "least_change_taken_as_resolved": "0.95 eV"}}}, "known_limit": "Our DFT code often warns that a k-mesh, which is shifted off Γ, lacks the crystal's symmetry. For 107 bulk crystals with that warning, the HSE06 gaps were within 0.1 eV of VASP's. Its effect on the slabs is untested.", "warnings": ["The 4f electrons of Pr are held in the core, as for a trivalent atom, by pslibrary's PAW files with an added f projector that was set by agreement with VASP.", "In real Pr₂O₂Se, 4f levels can lie inside this gap, which may then be narrower, and neither code has them.", "Nothing tests how far the two crystals would react in time, or whether this interface could be grown. Other faces, endings or oxygen contents can give very different values."], "substrate": {"formula": "Pr2O2Se", "space_group": "P-3m1", "lattice_lengths_A": [4.028, 4.028, 7.082], "face": "(0001)", "cells_in_the_ending": 1, "outer_planes_before_relaxing": "O, Pr at 0.6 Å, Se at 2.7 Å", "on_the_relaxed_bare_face": "each element's outermost atom lies at a depth of 0.0 Å for O, 0.6 Å for Pr and 2.6 Å for Se", "hse06_gap_eV": 3.0, "r2scan_rvv10_gap_without_spin_orbit_coupling_eV": 2.47, "spin_orbit_coupling_included": true, "bare_ionisation_energy_eV": 4.86, "bare_electron_affinity_eV": 1.85}, "film": {"formula": "HfGeO4", "space_group": "I4_1/a", "lattice_lengths_A": [4.846, 4.846, 10.453], "face": "(001)", "cells_in_the_ending": 1, "outer_planes_before_relaxing": "O₂, HfGe at 0.9 Å, O₂ at 1.7 Å, O₂ at 2.6 Å", "on_the_relaxed_bare_face": "each element's outermost atom lies at a depth of 0.0 Å for O, 0.8 Å for Ge and 1.0 Å for Hf", "note": "The lattice lengths are the unstrained crystal's, and the bare levels the strained film's.", "hse06_gap_eV": 6.24, "r2scan_rvv10_gap_without_spin_orbit_coupling_eV": 5.04, "spin_orbit_coupling_included": true, "bare_ionisation_energy_eV": 8.98, "bare_electron_affinity_eV": 2.73}, "fit": "3 cells of HfGeO₄(001) on 5 of Pr₂O₂Se(0001), with [110] along [1-100], in 70.3 Å² and 201 atoms; the film is strained by +1.8% and −2.0% in the plane and +0.1% along its normal", "values": {"valence_offset_eV": -3.34, "conduction_offset_eV": -0.1, "work_of_separation_J_per_m2": 0.74, "shortest_distance_across_A": 2.01, "interface_dipole_eV": 0.78, "alignment": "between types I and II, as the two conduction edges are nearly level"}, "standard_errors": {}, "definitions": {"valence_offset_eV": "The film's valence edge less the substrate's.", "conduction_offset_eV": "The film's conduction edge less the substrate's.", "work_of_separation_J_per_m2": "The energy to part the interface into two relaxed slabs, with the film still strained.", "shortest_distance_across_A": "The shortest distance between an atom of the substrate and one of the film.", "interface_dipole_eV": "How far joining raises the film's levels against the substrate's, from where a common vacuum level puts them."}, "search": ["the learned potential PET-MAD, with D3's dispersion, relaxed 32 placings, and has a work of separation of 0.86 J/m² for this one", "Pr₂O₂Se ends, before relaxing and in one cell of its face, in O, Pr at 0.6 Å, Se at 2.7 Å", "HfGeO₄ ends, before relaxing and in one cell of its face, in O₂, HfGe at 0.9 Å, O₂ at 1.7 Å, O₂ at 2.6 Å", "the potential has no spin, and was given La in place of Pr"], "other_endings": [], "bonding": "shortest distance across 2.01 Å (Hf–O, the film's atom first); contacts within 1.17 times their covalent radii and 0.7 Å of both atoms' shortest: Hf–O 1.4 per nm² at 2.01 Å, O–Pr 8.5 per nm² at 2.45–3.09 Å, Ge–Pr 1.4 per nm² at 3.51 Å", "structure": {"cell_A": [[0.0, 6.977, 0.0], [-10.071, -3.489, 0.0], [0.0, 0.0, 53.76]], "symbols": "O Pr Se Pr O O Pr Se Pr O O Pr Se Pr O O Pr Se Pr O O Pr Se Pr O O Pr Se Pr O O Pr Se Pr O O Pr Se Pr O O Pr Se Pr O O Pr Se Pr O O Pr Se Pr O O Pr Se Pr O O Pr Se Pr O O Pr Se Pr O O Pr Se Pr O O O Hf Ge O O O O Hf Ge O O O O Hf Ge O O O O Hf Ge O O O O Hf Ge O O O O Hf Ge O O O O Hf Ge O O O O Hf Ge O O O O Hf Ge O O O O Hf Ge O O O O Hf Ge O O O O Hf Ge O O O O Hf Ge O O O O Hf Ge O O O O Hf Ge O O O O Hf Ge O O O O Hf Ge O O O O Hf Ge O O O O Hf Ge O O O O Hf Ge O O O O Hf Ge O O", "substrate_atoms": 75, "positions_from_the_learned_potential_A": [[-8.06, 2.32, 7.33], [-6.05, 1.16, 7.89], [-8.06, 0.0, 9.99], [-8.06, 2.33, 12.08], [-6.04, 1.16, 12.69], [-8.06, 2.33, 14.47], [-6.04, 1.16, 15.08], [-8.06, -0.0, 17.12], [-8.06, 2.33, 19.16], [-6.04, 1.16, 19.77], [-8.06, 2.33, 21.55], [-6.05, 1.17, 22.23], [-8.06, -0.0, 24.21], [-8.14, 2.33, 26.34], [-6.13, 1.17, 26.78], [-4.03, 2.32, 7.33], [-2.02, 1.16, 7.89], [-4.03, 0.0, 9.99], [-4.03, 2.33, 12.08], [-2.01, 1.16, 12.69], [-4.03, 2.33, 14.47], [-2.01, 1.16, 15.08], [-4.03, -0.0, 17.12], [-4.03, 2.33, 19.16], [-2.01, 1.16, 19.77], [-4.03, 2.33, 21.55], [-2.02, 1.17, 22.23], [-4.06, -0.04, 24.27], [-4.04, 2.12, 26.34], [-1.97, 1.22, 26.57], [-6.04, -1.16, 7.33], [-4.03, 4.65, 7.89], [-6.04, 3.49, 9.99], [-6.04, -1.16, 12.08], [-4.03, 4.65, 12.69], [-6.04, -1.16, 14.47], [-4.03, 4.65, 15.08], [-6.04, 3.49, 17.12], [-6.04, -1.16, 19.16], [-4.03, 4.65, 19.77], [-6.04, -1.16, 21.55], [-4.03, 4.65, 22.22], [-5.97, 3.5, 24.31], [-6.1, -1.13, 26.51], [-3.94, -1.36, 27.67], [-0.0, 2.32, 7.33], [-8.06, -2.33, 7.89], [-0.0, 0.0, 9.99], [-0.0, 2.33, 12.08], [-8.06, -2.33, 12.69], [-0.0, 2.33, 14.47], [-8.06, -2.33, 15.08], [0.0, 0.0, 17.12], [-0.0, 2.33, 19.16], [-8.06, -2.33, 19.77], [-0.0, 2.33, 21.55], [-8.05, -2.33, 22.22], [-10.05, 3.49, 24.19], [-10.01, -1.14, 26.3], [-8.03, -2.38, 26.81], [-2.02, 5.81, 7.33], [-0.0, 4.65, 7.89], [-2.02, 3.49, 9.99], [-2.01, 5.81, 12.08], [-0.0, 4.65, 12.69], [-2.01, 5.81, 14.47], [-0.0, 4.65, 15.08], [-2.01, 3.49, 17.12], [-2.01, 5.81, 19.16], [-0.0, 4.65, 19.77], [-2.01, 5.81, 21.55], [-0.01, 4.65, 22.22], [-2.09, 3.52, 24.27], [-1.94, 5.9, 26.45], [-0.07, 4.6, 26.78], [-0.7, 1.13, 46.43], [-0.42, 4.41, 46.43], [-0.56, 6.26, 45.47], [-0.56, 2.77, 45.74], [-2.45, 5.98, 44.76], [-8.74, 3.05, 44.76], [-0.37, 4.87, 43.75], [-0.75, 0.67, 43.75], [-2.24, 4.51, 42.94], [-8.95, 1.03, 42.88], [-8.64, 2.58, 42.07], [-2.55, -0.53, 42.07], [-0.87, 4.71, 41.17], [-0.25, 0.83, 41.17], [-0.56, 2.77, 40.29], [-0.56, 6.26, 40.36], [-9.17, 2.43, 39.43], [-2.02, -0.38, 39.43], [-0.34, 1.36, 38.55], [-0.77, 4.18, 38.55], [-8.95, 1.03, 37.7], [-2.23, 4.51, 37.63], [-1.93, 6.07, 36.81], [-9.26, 2.96, 36.81], [-0.87, 1.22, 35.94], [-0.25, 4.32, 35.94], [-0.56, 6.26, 35.05], [-0.56, 2.77, 35.12], [-2.45, 5.93, 34.17], [-8.74, 3.11, 34.19], [-0.36, 4.87, 33.29], [-0.77, 0.68, 33.28], [-2.25, 4.55, 32.46], [-8.95, 1.04, 32.42], [-8.64, 2.6, 31.61], [-2.55, -0.55, 31.55], [-0.75, 4.73, 30.63], [-0.26, 0.85, 30.63], [-0.65, 2.79, 29.98], [-0.41, 6.27, 29.78], [-8.92, 2.64, 28.93], [-1.89, -0.54, 28.9], [-7.41, 1.13, 46.43], [-7.14, 4.41, 46.43], [-7.27, -0.72, 45.47], [-7.27, 2.77, 45.74], [-9.16, -1.0, 44.76], [-5.38, -0.44, 44.76], [-7.08, -2.11, 43.75], [-7.47, 0.67, 43.75], [-8.95, -2.46, 42.94], [-5.59, 4.52, 42.88], [-5.28, -0.91, 42.07], [-9.26, -0.53, 42.07], [-7.58, -2.27, 41.17], [-6.96, 0.83, 41.17], [-7.27, 2.77, 40.29], [-7.27, -0.72, 40.36], [-5.81, -1.06, 39.43], [-8.73, -0.38, 39.43], [-7.05, 1.36, 38.55], [-7.49, 4.18, 38.55], [-5.59, 4.52, 37.7], [-8.95, -2.46, 37.63], [-8.64, -0.91, 36.81], [-5.9, -0.52, 36.81], [-7.58, 1.22, 35.94], [-6.96, 4.32, 35.94], [-7.27, -0.72, 35.05], [-7.27, 2.77, 35.12], [-9.16, -1.06, 34.19], [-5.37, -0.39, 34.17], [-7.06, -2.12, 33.29], [-7.46, 0.67, 33.28], [-8.95, -2.46, 32.48], [-5.58, 4.55, 32.41], [-5.29, -0.91, 31.54], [-9.23, -0.52, 31.6], [-7.59, -2.27, 30.67], [-7.06, 0.86, 30.61], [-7.17, 2.81, 29.96], [-7.46, -0.7, 29.83], [-5.99, -0.92, 28.94], [-8.99, -0.57, 28.92], [-4.05, 4.62, 46.43], [-3.78, 0.92, 46.43], [-3.92, 2.77, 45.47], [-3.92, -0.72, 45.74], [-5.81, 2.49, 44.76], [-2.02, 3.05, 44.76], [-3.72, 1.38, 43.75], [-4.11, 4.16, 43.75], [-5.59, 1.03, 42.94], [-2.24, 1.03, 42.88], [-1.93, 2.58, 42.07], [-5.9, 2.96, 42.07], [-4.23, 1.22, 41.17], [-3.6, 4.32, 41.17], [-3.91, -0.72, 40.29], [-3.91, 2.77, 40.36], [-2.45, 2.43, 39.43], [-5.37, 3.11, 39.43], [-3.7, 4.85, 38.55], [-4.13, 0.69, 38.55], [-2.23, 1.03, 37.7], [-5.59, 1.03, 37.63], [-5.29, 2.58, 36.81], [-2.55, 2.96, 36.81], [-4.23, 4.71, 35.94], [-3.6, 0.83, 35.94], [-3.91, 2.77, 35.05], [-3.91, -0.72, 35.12], [-5.81, 2.42, 34.19], [-2.02, 3.12, 34.19], [-3.73, 1.37, 33.25], [-4.11, 4.17, 33.29], [-5.58, 0.98, 32.44], [-2.25, 0.98, 32.38], [-1.98, 2.57, 31.61], [-5.82, 2.96, 31.6], [-4.18, 1.16, 30.43], [-3.63, 4.33, 30.59], [-3.93, -0.82, 29.64], [-3.91, 2.78, 29.77], [-2.37, 2.72, 28.86], [-5.42, 3.0, 28.85]], "relaxed_positions_A": [[-8.06, 2.32, 7.33], [-6.05, 1.16, 7.89], [-8.06, 0.0, 9.99], [-8.06, 2.33, 12.08], [-6.04, 1.16, 12.69], [-8.06, 2.33, 14.47], [-6.04, 1.16, 15.08], [-8.06, 0.0, 17.12], [-8.06, 2.33, 19.16], [-6.04, 1.16, 19.77], [-8.06, 2.33, 21.55], [-6.05, 1.17, 22.17], [-8.05, -0.0, 24.17], [-8.13, 2.34, 26.22], [-6.15, 1.16, 26.74], [-4.03, 2.32, 7.33], [-2.02, 1.16, 7.89], [-4.03, 0.0, 9.99], [-4.03, 2.33, 12.08], [-2.01, 1.16, 12.69], [-4.03, 2.33, 14.47], [-2.01, 1.16, 15.08], [-4.03, 0.0, 17.12], [-4.03, 2.33, 19.16], [-2.01, 1.16, 19.77], [-4.03, 2.33, 21.55], [-2.01, 1.16, 22.17], [-4.05, -0.04, 24.23], [-4.03, 2.12, 26.2], [-1.93, 1.2, 26.55], [-6.04, -1.16, 7.33], [-4.03, 4.65, 7.89], [-6.04, 3.49, 9.99], [-6.04, -1.16, 12.08], [-4.03, 4.65, 12.69], [-6.04, -1.16, 14.47], [-4.03, 4.65, 15.08], [-6.04, 3.49, 17.12], [-6.04, -1.16, 19.16], [-4.03, 4.65, 19.77], [-6.04, -1.16, 21.55], [-4.03, 4.65, 22.16], [-5.97, 3.5, 24.27], [-6.1, -1.13, 26.37], [-3.95, -1.49, 27.55], [-0.0, 2.32, 7.33], [-8.06, -2.33, 7.89], [-0.0, 0.0, 9.99], [0.0, 2.33, 12.08], [-8.06, -2.33, 12.69], [0.0, 2.33, 14.47], [-8.06, -2.33, 15.08], [0.0, 0.0, 17.12], [0.0, 2.33, 19.16], [-8.06, -2.33, 19.77], [0.0, 2.33, 21.55], [-8.05, -2.33, 22.17], [-10.05, 3.49, 24.14], [-10.01, -1.12, 26.16], [-8.03, -2.37, 26.78], [-2.02, 5.81, 7.33], [-0.0, 4.65, 7.89], [-2.02, 3.49, 9.99], [-2.01, 5.81, 12.08], [0.0, 4.65, 12.69], [-2.01, 5.81, 14.47], [0.0, 4.65, 15.08], [-2.01, 3.49, 17.12], [-2.01, 5.81, 19.16], [0.0, 4.65, 19.77], [-2.01, 5.81, 21.55], [-0.0, 4.65, 22.17], [-2.09, 3.52, 24.23], [-1.94, 5.89, 26.3], [-0.06, 4.62, 26.74], [-0.71, 1.09, 46.3], [-0.44, 4.37, 46.3], [-0.57, 6.22, 45.34], [-0.57, 2.73, 45.61], [-2.46, 5.94, 44.63], [-8.75, 3.01, 44.63], [-0.38, 4.83, 43.62], [-0.76, 0.63, 43.62], [-2.25, 4.47, 42.81], [-8.96, 0.98, 42.75], [-8.65, 2.54, 41.94], [-2.56, -0.57, 41.94], [-0.88, 4.67, 41.04], [-0.26, 0.79, 41.04], [-0.57, 2.73, 40.16], [-0.57, 6.22, 40.23], [-9.18, 2.39, 39.3], [-2.03, -0.42, 39.3], [-0.35, 1.32, 38.42], [-0.79, 4.13, 38.42], [-8.96, 0.99, 37.57], [-2.25, 4.47, 37.5], [-1.94, 6.02, 36.68], [-9.27, 2.92, 36.68], [-0.88, 1.18, 35.81], [-0.26, 4.28, 35.81], [-0.57, 6.22, 34.92], [-0.57, 2.73, 35.0], [-2.46, 5.88, 34.07], [-8.76, 3.08, 34.09], [-0.37, 4.82, 33.18], [-0.78, 0.65, 33.17], [-2.26, 4.52, 32.32], [-8.96, 1.0, 32.27], [-8.64, 2.57, 31.51], [-2.56, -0.59, 31.44], [-0.74, 4.69, 30.54], [-0.29, 0.8, 30.52], [-0.66, 2.75, 29.83], [-0.43, 6.22, 29.64], [-8.92, 2.61, 28.82], [-1.92, -0.62, 28.78], [-7.42, 1.09, 46.3], [-7.15, 4.37, 46.3], [-7.29, -0.76, 45.34], [-7.29, 2.73, 45.61], [-9.18, -1.04, 44.63], [-5.39, -0.48, 44.63], [-7.09, -2.15, 43.62], [-7.48, 0.63, 43.62], [-8.96, -2.5, 42.81], [-5.61, 4.47, 42.75], [-5.3, -0.95, 41.94], [-9.27, -0.57, 41.94], [-7.6, -2.31, 41.04], [-6.97, 0.79, 41.04], [-7.28, 2.73, 40.16], [-7.28, -0.76, 40.23], [-5.82, -1.1, 39.3], [-8.74, -0.42, 39.3], [-7.06, 1.32, 38.42], [-7.5, 4.13, 38.42], [-5.6, 4.47, 37.57], [-8.96, -2.5, 37.5], [-8.65, -0.95, 36.68], [-5.92, -0.57, 36.68], [-7.6, 1.18, 35.81], [-6.97, 4.28, 35.81], [-7.28, -0.76, 34.92], [-7.28, 2.73, 35.0], [-9.17, -1.11, 34.09], [-5.39, -0.42, 34.07], [-7.07, -2.17, 33.18], [-7.48, 0.63, 33.16], [-8.96, -2.5, 32.34], [-5.59, 4.5, 32.27], [-5.31, -0.95, 31.43], [-9.27, -0.57, 31.5], [-7.59, -2.31, 30.55], [-7.09, 0.81, 30.5], [-7.18, 2.77, 29.81], [-7.47, -0.75, 29.67], [-5.98, -0.96, 28.81], [-9.01, -0.6, 28.82], [-4.06, 4.57, 46.3], [-3.79, 0.88, 46.3], [-3.93, 2.73, 45.34], [-3.93, -0.76, 45.61], [-5.82, 2.45, 44.63], [-2.04, 3.01, 44.63], [-3.73, 1.34, 43.62], [-4.12, 4.12, 43.62], [-5.61, 0.98, 42.81], [-2.25, 0.98, 42.75], [-1.94, 2.54, 41.94], [-5.92, 2.92, 41.94], [-4.24, 1.18, 41.04], [-3.62, 4.28, 41.04], [-3.93, -0.76, 40.16], [-3.93, 2.73, 40.23], [-2.47, 2.39, 39.3], [-5.39, 3.07, 39.3], [-3.71, 4.81, 38.42], [-4.14, 0.65, 38.42], [-2.25, 0.99, 37.57], [-5.6, 0.98, 37.5], [-5.3, 2.54, 36.68], [-2.56, 2.92, 36.68], [-4.24, 4.67, 35.81], [-3.62, 0.79, 35.81], [-3.93, 2.73, 34.92], [-3.93, -0.76, 35.0], [-5.81, 2.38, 34.08], [-2.04, 3.08, 34.09], [-3.73, 1.32, 33.13], [-4.12, 4.14, 33.17], [-5.59, 0.93, 32.29], [-2.26, 0.94, 32.24], [-1.98, 2.54, 31.49], [-5.85, 2.91, 31.48], [-4.19, 1.12, 30.34], [-3.66, 4.29, 30.5], [-3.94, -0.89, 29.47], [-3.92, 2.74, 29.65], [-2.4, 2.69, 28.76], [-5.43, 2.98, 28.75]], "largest_force_eV_per_A": 0.014}, "run_times": ["structure search with the learned potential PET-MAD and D3 (201 atoms): 440 s on 16 vCPUs (Intel Xeon).", "r²SCAN+rVV10 potentials and edges of a bulk crystal in our DFT code, 2 runs (5 to 12 atoms): 6 to 7 s each on 16 vCPUs (AMD EPYC).", "HSE06 band edges of a bulk crystal in our DFT code (5 atoms): 22 s on 16 vCPUs (AMD EPYC).", "HSE06 band edges of a bulk crystal in our DFT code (12 atoms): 11 s on 16 vCPUs (AMD EPYC).", "r²SCAN+rVV10 relaxation of a slab in our DFT code, 4 runs (75 to 201 atoms): 157 to 3,917 s each on 16 vCPUs (AMD EPYC, Intel Xeon).", "r²SCAN+rVV10 single point of a slab in our DFT code, 3 runs (75 to 201 atoms): 37 to 366 s each on 16 vCPUs (AMD EPYC, Intel Xeon)."]}